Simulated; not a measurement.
{"series": "Selective deposition: each precursor on a layer of BuNH₂ [butylamine] on bare Cu(111)", "what_changes": "the precursor", "about": "These values are gathered from the members' own records, and the series may have further members that aren't given here. A pair of members is compared in the methods that have both. The methods disagree on it if two put it in opposite orders, each by more than any stated margin, and it's otherwise too close to tell if one is within that margin. Signs are counted likewise. A percentage is null where the mean size is within the margin. Agreement between methods doesn't show that they're right.", "quantities": [{"quantity": "the whole precursor's adsorption energy on the full layer, in eV", "methods_and_checks": ["Plane-wave PAW DFT on slabs in the DFT code. Learned potentials proposed the structures, r²SCAN+rVV10 converged them, and any other method is a single point on those. Energies have no zero-point terms. Each member has the fastest of its searched reactions, by transition-state theory at 250 °C and 10 Pa, so the sort can change along the series. A product can fall back until its by-product leaves, or until a further step uses it up, which is assumed to take a second. An H atom that splits off an arriving molecule on a metal is assumed not to return. The layer is one packing in a small periodic cell, on an ideal slab, and a missing molecule repeats in every cell. A real layer has a range of gaps, and boundaries and dirt, and can spread aside to make room. A co-reactant can also change it, as by hydrolysing a silane's remaining ligands. So these numbers don't say whether a real film grows. No barrier in a layer has been checked against a measurement. Forty cases on layers were searched again, from another seed and with twice the effort. In r²SCAN+rVV10, 76 bound states moved by 0.06 eV on average (5% of the binding), and three were lower by 0.2 to 0.9 eV. 126 reactions' tops moved by 0.15 eV (13% of their mean distance from the gas's level): 12 were lower by 0.2 to 1.3 eV, and 14 higher by 0.2 to 1.0. So the fastest rate at 250 °C moved over a hundredfold on 17 of 75 faces. Both searches share their potentials and their rules for sites, and can miss the same path. These are calculated steps on ideal slabs, and no forecast of whether or where a film grows, even where the methods agree. A rule that we built on such steps called 22 of 50 published cases of selective deposition rightly (44%), where always saying “no selectivity” gets 25."], "members": [{"member": "RuO₄ [ruthenium tetroxide]", "note": "It binds more strongly beyond a barrier to its entry. It's held by a transfer of charge, with no bond, and so this depends on its coverage.", "r²SCAN+rVV10": -0.85, "rev-vdW-DF2": -0.74, "optB88-vdW": -0.85}]}, {"quantity": "the energy of the fastest reaction's top on the full layer, from the reactants, in eV"}, {"quantity": "the whole precursor's adsorption energy on the layer with one molecule missing, in eV", "methods_and_checks": ["Plane-wave PAW DFT on slabs in the DFT code. Learned potentials proposed the structures, r²SCAN+rVV10 converged them, and any other method is a single point on those. Energies have no zero-point terms. Each member has the fastest of its searched reactions, by transition-state theory at 250 °C and 10 Pa, so the sort can change along the series. A product can fall back until its by-product leaves, or until a further step uses it up, which is assumed to take a second. An H atom that splits off an arriving molecule on a metal is assumed not to return. The layer is one packing in a small periodic cell, on an ideal slab, and a missing molecule repeats in every cell. A real layer has a range of gaps, and boundaries and dirt, and can spread aside to make room. A co-reactant can also change it, as by hydrolysing a silane's remaining ligands. So these numbers don't say whether a real film grows. No barrier in a layer has been checked against a measurement. Forty cases on layers were searched again, from another seed and with twice the effort. In r²SCAN+rVV10, 76 bound states moved by 0.06 eV on average (5% of the binding), and three were lower by 0.2 to 0.9 eV. 126 reactions' tops moved by 0.15 eV (13% of their mean distance from the gas's level): 12 were lower by 0.2 to 1.3 eV, and 14 higher by 0.2 to 1.0. So the fastest rate at 250 °C moved over a hundredfold on 17 of 75 faces. Both searches share their potentials and their rules for sites, and can miss the same path. These are calculated steps on ideal slabs, and no forecast of whether or where a film grows, even where the methods agree. A rule that we built on such steps called 22 of 50 published cases of selective deposition rightly (44%), where always saying “no selectivity” gets 25."], "members": [{"member": "RuO₄ [ruthenium tetroxide]", "r²SCAN+rVV10": -3.59, "rev-vdW-DF2": -2.62, "optB88-vdW": -2.87}]}, {"quantity": "the energy of the fastest reaction's top on the layer with one molecule missing, from the reactants, in eV"}]}